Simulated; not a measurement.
{"formula": "Fr2Hg3Po2", "space_group": "C2/m", "property": "plasma frequency and Fermi velocity", "method": {"name": "r²SCAN+rVV10", "program": "The DFT code and BoltzTraP2 26.3.1", "known_error": "In our tests on 28 metals, its plasma frequencies missed the measured ones by 13% in the median and were mostly too high, most of all in the magnets Fe and FeSn, at 1.7 and 2.6 times the measured."}, "notes": ["The remaining notes are on the crystal's structure and ground state.", "Nearly all the compounds of Fr and Po from which the hull is built are copies of like elements' compounds, so a missing competing phase is likelier than usual.", "The ground state's two gaps alone don't show whether spin–orbit coupling has inverted the bands."], "caution": "Some of these results are doubtful; see the notes after them.", "values": {"plasma_frequency_eV": null, "rms_fermi_velocity_1e5_m_per_s": null, "resistivity_times_mean_free_path_1e-16_ohm_m2": null}, "structure": {"cell": {"a": 14.494, "b": 4.972, "c": 8.059, "beta": 89.51}, "sites": [["Fr", "4i", 0.3618, 0, 0.2584], ["Hg", "2a", 0, 0, 0], ["Hg", "4i", 0.0697, 0, 0.3819], ["Po", "4i", 0.3474, 0, 0.759]], "relaxed_in": "r²SCAN+rVV10", "starting_structure": "a guess, made by putting other elements into another crystal's structure, with its cell estimated from like compounds, by learned potentials and a fit to DFT's volumes"}, "ground_state": {"method": "r²SCAN+rVV10", "program": "dft", "energy_above_hull_meV_per_atom": 46, "magnetic_order": "none"}, "notes_on_the_results": {"notes": ["The sums over the Fermi surface are at 300 K, without spin–orbit coupling. The plasma frequency is Drude's, unscreened. All electrons are taken to have one mean free path λ, which isn't calculated. Correlations that make electrons heavier are left out. The figures below failed a check, so they are only a guide, and aren't given as values.", "The plasma frequency is 0.35 eV at 21° from [10−1], 0.20 along b and 0.09 at 11° from [101], with a root mean square of 0.24. The root-mean-square velocity is 3.62 × 10⁵ m/s. On their own k-mesh, these sums have 0.007 states per eV and atom at the Fermi level.", "The resistivity times λ is 1700 × 10⁻¹⁶ Ω m² at 21° from [10−1], 4700 along b and 18000 at 11° from [101], with a harmonic mean of 3500. A product of over 999 isn't given as a value, since it is only rough, and the k-mesh's noise can make it far too low.", "With under 0.02 states per eV and atom at the Fermi level the sums are unsure, since the k-meshes may miss or misjudge such small pockets of carriers. The valence and conduction bands overlap by next to nothing, if at all, so the number of carriers depends strongly on the temperature.", "A plasma frequency under 0.2 eV may be mostly the k-mesh's noise.", "A check of the slopes at some points suggests that the interpolation makes the plasma frequency about 6% too low.", "The remaining notes are on the crystal's structure and ground state.", "The ground state's bands, in r²SCAN+rVV10, touch or overlap only slightly, and that functional can close a real gap."]}, "run_times": {"this_property": ["r²SCAN+rVV10 single point with band energies, 15 runs (7 atoms, 162 k-points): from 27 s (bands at 72 k-points) to 9.7 min (bands at 2,854 k-points) on 16 vCPUs (Intel Xeon), summing to 46 min.", "BoltzTraP2, band interpolation and Boltzmann transport, 4 runs (7 atoms, 2 bands): from 1 s (72 irreducible k-points) to 9 s (1,400 irreducible k-points) on 4 vCPUs (AMD EPYC), summing to 14 s.", "BoltzTraP2, band interpolation and Boltzmann transport, 2 runs (7 atoms, 2 bands): 28 s (3,988 irreducible k-points) and 6.7 min (11,413 irreducible k-points) on 32 vCPUs (AMD EPYC).", "Together these used 16 vCPU-hours."]}}